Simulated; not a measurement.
{"formula": "SrMo6Te8", "space_group": "R-3", "property": "plasma frequency and Fermi velocity", "method": {"name": "r²SCAN+rVV10", "program": "The DFT code and BoltzTraP2 26.3.1", "known_error": "In our tests on 28 metals, its plasma frequencies missed the measured ones by 13% in the median and were mostly too high, most of all in the magnets Fe and FeSn, at 1.7 and 2.6 times the measured."}, "notes": ["BoltzTraP2 interpolated the bands from 742 irreducible k-points. The sums over the Fermi surface are at 300 K, without spin–orbit coupling. The plasma frequency is Drude's, unscreened. All electrons are taken to have one mean free path λ, which isn't calculated. Correlations that make electrons heavier are left out."], "values": {"plasma_frequency_eV": 1.12, "rms_fermi_velocity_1e5_m_per_s": 1.63, "resistivity_times_mean_free_path_1e-16_ohm_m2": 76.9, "lowest_plasma_frequency_eV": 0.81, "highest_plasma_frequency_eV": 1.24, "resistivity_times_mean_free_path_along_best_axis_1e-16_ohm_m2": 65.0, "resistivity_times_mean_free_path_along_worst_axis_1e-16_ohm_m2": 121}, "structure": {"cell": {"a": 10.142, "c": 12.895}, "sites": [["Sr", "3a", 0, 0, 0], ["Mo", "18f", 0.0096, 0.1575, 0.4138], ["Te", "6c", 0, 0, 0.2433], ["Te", "18f", 0.0012, 0.3604, 0.2497]], "relaxed_in": "r²SCAN+rVV10", "starting_structure": "a guess, made by putting other elements into another crystal's structure, and relaxing or resizing it with learned potentials"}, "ground_state": {"method": "r²SCAN+rVV10", "program": "dft", "energy_above_hull_meV_per_atom": 26, "magnetic_order": "none"}, "notes_on_the_results": {"notes": ["The plasma frequency is 1.24 eV in the ab plane and 0.81 along c, with a root mean square of 1.12. On their own k-mesh, these sums have 0.46 states per eV and atom at the Fermi level.", "The resistivity times λ is 65.0 × 10⁻¹⁶ Ω m² in the ab plane and 121 along c, with a harmonic mean of 76.9.", "The remaining notes are on the crystal's structure and ground state.", "Spin–orbit coupling takes the ground state's density of states at the Fermi level from 0.44 to 0.31 per eV per atom."]}, "run_times": {"this_property": ["r²SCAN+rVV10 single point with band energies, 7 runs (15 atoms, 112 k-points): from 8 s (bands at 37 k-points) to 2.0 min (bands at 320 k-points) on 16 vCPUs, summing to 7.6 min.", "BoltzTraP2, band interpolation and Boltzmann transport, 4 runs (15 atoms, 3 bands): from 2 s (37 irreducible k-points) to 3 s (742 irreducible k-points) on 4 vCPUs (AMD EPYC), summing to 9 s.", "Together these used 2.0 vCPU-hours."]}}